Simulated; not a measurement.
{"series": "Thermal ALD from Co(iPr-amd)2 and SiH2Cl2", "what_changes": "the film or its face", "about": "These values are gathered from the members' own records, and the series may have further members that aren't given here. A pair of members is compared in the methods that have both. The methods disagree on it if two put it in opposite orders, each by more than any stated margin, and it's otherwise too close to tell if one is within that margin. Signs are counted likewise. A percentage is null where the mean size is within the margin. Agreement between methods doesn't show that they're right.", "quantities": [{"quantity": "the lowest temperature at which the precursor by itself goes on depositing its metal, or a carbide, nitride, oxide or phosphide of it, in K", "methods_and_checks": ["Our own mean-field simulations of thermal ALD on one face of the film, every 25 °C from 50 to 650 °C, with rate constants from plane-wave DFT: rev-vdW-DF2's structures and vibrations, and each functional's single points. Doses are 10 Pa of the precursor for 2 s and 100 Pa of each co-reactant for 10 s. optB88-vdW is close kin to rev-vdW-DF2, and RPBE has no dispersion, which can give a molecule a false barrier to landing. The model has only the film's own surface and buries free carbon only where a quantity says so, so it can miss the decomposition that ends a real window. It assumes that by-products never return, so that an uphill cycle can run, that a dose of Si or B limits itself, and that just one layer of a compound film can react in a cycle, and mixes freely. It also assumes that H and a co-reactant's own species don't crowd the precursor's, though in DFT's layers they do. Many windows rest on that, so a note gives rev-vdW-DF2's value with shared crowding where it differs. Each cycle has its own list of steps, whose choice can change a carbon-bearing precursor's growth hundreds of times, and decide whether there is any. A full layer can jam, since a step's products need their whole size in it, which can give a false lack of growth. Growth can be very sensitive to those sizes: making one residue 7% smaller cut one cycle's a hundredfold, and giving fragments that differ only in H their own sizes, in place of one, moved some onsets by over 200 K, in several functionals alike. Growth counts as the film's where it's near its composition, the precursor doesn't go on depositing with its residues, and no one foreign solid stays favoured, with over one atom a nm² of its foreign elements on the face, through all the doses (in unlimited growth, the precursor's) of the last cycle, or of most of the last ones where they swing. One usually is after some dose, so a real film may be impure. Growth doesn't count as self-limited where a longer dose of the precursor, or of a co-reactant with Al or Zn, was found to raise the deposit steeply, to several layers. All four functionals put every checked deposition from a halide, a carbonyl or RuO4 too far uphill, by about half of its enthalpy's mean size, so a lack of growth, or etching, may be false even where they agree. This model missed our pass mark against published processes (70% of each outcome right, and temperatures within 50 K, better than guessing their median and 75% in order). So did an earlier version, whose cases guided its changes. It ran at its own doses, on flat faces, and is fitted to no case, but wasn't built blind to any. Growth counted, self-limited or not, at any temperature that the paper tried, unless one foreign solid stayed favoured. The figures are rev-vdW-DF2's. Its new cases are too few for a pass. Of 6 processes that grew the metal, it grew it in 3, but all of those are just old cases with one more dose. In 6 that grew an oxide or a nitride, it grew no metal, but nothing else either. For 7 precursors, its temperatures of decomposition were a mean 219 K from the published ones (42% of the absolute temperature; +162 K with its sign), or 120 K (23%; +40 K) if their carbon can become graphite, against 85 K for guessing their median. Many of the published ones are only upper bounds, and one is disputed. On the old cases, which are no test of the changes, it grew the metal in 19 of the 24 that did (RPBE in 4, and rev-vdW-DF2 in 2 if every adsorbate crowds every other), and wrongly in 3 of the 11 that didn't. It was off by 78 K (16%; +58 K) in 18 lowest reported temperatures of growth, against 47 K for guessing, and by 267 K (50%; +255 K) in 8 of decomposition, or 126 K (24%; +37 K) with graphite, against 86 K. Temperatures outside 50 to 650 °C count as those ends, and without graphite 9 of the 15 precursors didn't decompose below 650 °C. Most of the processes that grew the metal burn the ligands of Ru, Rh or Ir, and none confirms the model's growth from a chloride, or of a silicide or an aluminide. The model also missed our pass mark on published processes for Co, Cu, Ni, Pt, W and four nitrides, with no silicide or aluminide among them. They were listed beforehand, but the model was then changed after runs on closely related cycles, and a few weren't calculated. In rev-vdW-DF2 it grew the metal in 13 of 15 that did (7 if every adsorbate crowds every other, and 4 in RPBE), though two of those were only a Cu precursor's own decomposition. The count stayed at 13 until more of nitrogen's steps were added, which made it 14, but that came after these results had been seen, so the gain is no test. It grew the metal in just 2 of 12 more that had been set aside as poorer tests. It grew a conducting nitride in 2 of 10 that did, and only from 450 °C. Of 28 that gave an oxide, another nitride or nothing, it wrongly grew the conductor in 11 (4 with that crowding), and nothing in 14. With O₂ or O₃ as the only co-reactant, all 12 processes of Co, Cu, Ni and W really gave oxides, but it gave the metal in 7. It was off by a mean 122 K (23% of the absolute temperature; +89 K with its sign) in 11 lowest reported temperatures of growth, most of all on the nitrides, against 79 K for guessing their median. In 11 temperatures of decomposition, many only bounds and none on Cu or Ni, it was off by 264 K (51%; +264 K), or 135 K (26%; +84 K) with graphite, against 66 K. Those figures count as 650 °C the 2 that didn't grow below that, and the 7 that didn't decompose (1 with graphite)."], "members": [{"member": "CoSi(100)", "note": "No temperature can be given in r²SCAN+rVV10 and RPBE. Any metal from the precursor by itself grows at this compound face's rates, though it would soon cover the face, so such growth may be false. As the precursor lands, a ligand already lets go of much of its hold on the metal, so its binding includes that, and its first barriers aren't those of the whole molecule. Whether a search finds such a form is partly chance, and can make similar precursors' binding differ by over 2 eV. The precursor's carbon has no sink in the model's main runs, so any that stays shuts the face, and limits the growth by assumption. A lack of deposition by the precursor alone, or a window's upper end, is therefore no sign that it's stable. In the other limit, if its carbon can also become graphite with no barrier, which may be too easy, the precursor alone first goes on depositing at 100 °C in rev-vdW-DF2. Only bare C atoms and chains become graphite, so any other fragments can jam the face, and delay that by over 100 K. Each functional takes free Co(iPr-amd)2 at its own lowest spin, with 1 unpaired electron in rev-vdW-DF2, but 3 in r²SCAN+rVV10 and 3 in RPBE. On the face they all began from rev-vdW-DF2's spin, so one that favours another may bind it too weakly, by up to several tenths of an eV.", "rev-vdW-DF2": 373.0}, {"member": "CoSi₂(110)", "note": "No temperature can be given in rev-vdW-DF2, r²SCAN+rVV10, optB88-vdW and RPBE. As the precursor lands, a ligand already lets go of much of its hold on the metal, so its binding includes that, and its first barriers aren't those of the whole molecule. Whether a search finds such a form is partly chance, and can make similar precursors' binding differ by over 2 eV. The precursor's carbon has no sink in the model's main runs, so any that stays shuts the face, and limits the growth by assumption. A lack of deposition by the precursor alone, or a window's upper end, is therefore no sign that it's stable. In the other limit, if its carbon can also become graphite with no barrier, which may be too easy, the precursor alone first goes on depositing at 375 °C in rev-vdW-DF2. Only bare C atoms and chains become graphite, so any other fragments can jam the face, and delay that by over 100 K. Each functional takes free Co(iPr-amd)2 at its own lowest spin, with 1 unpaired electron in rev-vdW-DF2, but 3 in r²SCAN+rVV10 and 3 in RPBE. On the face they all began from rev-vdW-DF2's spin, so one that favours another may bind it too weakly, by up to several tenths of an eV."}, {"member": "CoSi₂(111)", "note": "No temperature can be given in RPBE. Any metal from the precursor by itself grows at this compound face's rates, though it would soon cover the face, so such growth may be false. As the precursor lands, a ligand already lets go of much of its hold on the metal, so its binding includes that, and its first barriers aren't those of the whole molecule. Whether a search finds such a form is partly chance, and can make similar precursors' binding differ by over 2 eV. The precursor's carbon has no sink in the model's main runs, so any that stays shuts the face, and limits the growth by assumption. A lack of deposition by the precursor alone, or a window's upper end, is therefore no sign that it's stable. In the other limit, if its carbon can also become graphite with no barrier, which may be too easy, the precursor alone first goes on depositing at 250 °C in rev-vdW-DF2. Only bare C atoms and chains become graphite, so any other fragments can jam the face, and delay that by over 100 K. Each functional takes free Co(iPr-amd)2 at its own lowest spin, with 1 unpaired electron in rev-vdW-DF2, but 3 in r²SCAN+rVV10 and 3 in RPBE. On the face they all began from rev-vdW-DF2's spin, so one that favours another may bind it too weakly, by up to several tenths of an eV. Near or below the simulated amounts of N*, DFT's layers rebuild the face or react, so their saturation is unsure, and a real face may go on reacting.", "rev-vdW-DF2": 523.0, "optB88-vdW": 548.0}]}, {"quantity": "the lowest temperature at which one dose of the precursor by itself leaves a C atom a nm² in broken ligands, in K", "methods_and_checks": ["Our own mean-field simulations of thermal ALD on one face of the film, every 25 °C from 50 to 650 °C, with rate constants from plane-wave DFT: rev-vdW-DF2's structures and vibrations, and each functional's single points. Doses are 10 Pa of the precursor for 2 s and 100 Pa of each co-reactant for 10 s. optB88-vdW is close kin to rev-vdW-DF2, and RPBE has no dispersion, which can give a molecule a false barrier to landing. The model has only the film's own surface and buries free carbon only where a quantity says so, so it can miss the decomposition that ends a real window. It assumes that by-products never return, so that an uphill cycle can run, that a dose of Si or B limits itself, and that just one layer of a compound film can react in a cycle, and mixes freely. It also assumes that H and a co-reactant's own species don't crowd the precursor's, though in DFT's layers they do. Many windows rest on that, so a note gives rev-vdW-DF2's value with shared crowding where it differs. Each cycle has its own list of steps, whose choice can change a carbon-bearing precursor's growth hundreds of times, and decide whether there is any. A full layer can jam, since a step's products need their whole size in it, which can give a false lack of growth. Growth can be very sensitive to those sizes: making one residue 7% smaller cut one cycle's a hundredfold, and giving fragments that differ only in H their own sizes, in place of one, moved some onsets by over 200 K, in several functionals alike. Growth counts as the film's where it's near its composition, the precursor doesn't go on depositing with its residues, and no one foreign solid stays favoured, with over one atom a nm² of its foreign elements on the face, through all the doses (in unlimited growth, the precursor's) of the last cycle, or of most of the last ones where they swing. One usually is after some dose, so a real film may be impure. Growth doesn't count as self-limited where a longer dose of the precursor, or of a co-reactant with Al or Zn, was found to raise the deposit steeply, to several layers. All four functionals put every checked deposition from a halide, a carbonyl or RuO4 too far uphill, by about half of its enthalpy's mean size, so a lack of growth, or etching, may be false even where they agree. This model missed our pass mark against published processes (70% of each outcome right, and temperatures within 50 K, better than guessing their median and 75% in order). So did an earlier version, whose cases guided its changes. It ran at its own doses, on flat faces, and is fitted to no case, but wasn't built blind to any. Growth counted, self-limited or not, at any temperature that the paper tried, unless one foreign solid stayed favoured. The figures are rev-vdW-DF2's. Its new cases are too few for a pass. Of 6 processes that grew the metal, it grew it in 3, but all of those are just old cases with one more dose. In 6 that grew an oxide or a nitride, it grew no metal, but nothing else either. For 7 precursors, its temperatures of decomposition were a mean 219 K from the published ones (42% of the absolute temperature; +162 K with its sign), or 120 K (23%; +40 K) if their carbon can become graphite, against 85 K for guessing their median. Many of the published ones are only upper bounds, and one is disputed. On the old cases, which are no test of the changes, it grew the metal in 19 of the 24 that did (RPBE in 4, and rev-vdW-DF2 in 2 if every adsorbate crowds every other), and wrongly in 3 of the 11 that didn't. It was off by 78 K (16%; +58 K) in 18 lowest reported temperatures of growth, against 47 K for guessing, and by 267 K (50%; +255 K) in 8 of decomposition, or 126 K (24%; +37 K) with graphite, against 86 K. Temperatures outside 50 to 650 °C count as those ends, and without graphite 9 of the 15 precursors didn't decompose below 650 °C. Most of the processes that grew the metal burn the ligands of Ru, Rh or Ir, and none confirms the model's growth from a chloride, or of a silicide or an aluminide. The model also missed our pass mark on published processes for Co, Cu, Ni, Pt, W and four nitrides, with no silicide or aluminide among them. They were listed beforehand, but the model was then changed after runs on closely related cycles, and a few weren't calculated. In rev-vdW-DF2 it grew the metal in 13 of 15 that did (7 if every adsorbate crowds every other, and 4 in RPBE), though two of those were only a Cu precursor's own decomposition. The count stayed at 13 until more of nitrogen's steps were added, which made it 14, but that came after these results had been seen, so the gain is no test. It grew the metal in just 2 of 12 more that had been set aside as poorer tests. It grew a conducting nitride in 2 of 10 that did, and only from 450 °C. Of 28 that gave an oxide, another nitride or nothing, it wrongly grew the conductor in 11 (4 with that crowding), and nothing in 14. With O₂ or O₃ as the only co-reactant, all 12 processes of Co, Cu, Ni and W really gave oxides, but it gave the metal in 7. It was off by a mean 122 K (23% of the absolute temperature; +89 K with its sign) in 11 lowest reported temperatures of growth, most of all on the nitrides, against 79 K for guessing their median. In 11 temperatures of decomposition, many only bounds and none on Cu or Ni, it was off by 264 K (51%; +264 K), or 135 K (26%; +84 K) with graphite, against 66 K. Those figures count as 650 °C the 2 that didn't grow below that, and the 7 that didn't decompose (1 with graphite)."], "members": [{"member": "CoSi(100)", "note": "None up to 923 K in RPBE. Perhaps lower in rev-vdW-DF2, r²SCAN+rVV10 and optB88-vdW. Any metal from the precursor by itself grows at this compound face's rates, though it would soon cover the face, so such growth may be false. As the precursor lands, a ligand already lets go of much of its hold on the metal, so its binding includes that, and its first barriers aren't those of the whole molecule. Whether a search finds such a form is partly chance, and can make similar precursors' binding differ by over 2 eV. The precursor's carbon has no sink in the model's main runs, so any that stays shuts the face, and limits the growth by assumption. A lack of deposition by the precursor alone, or a window's upper end, is therefore no sign that it's stable. In the other limit, if its carbon can also become graphite with no barrier, which may be too easy, the precursor alone first goes on depositing at 100 °C in rev-vdW-DF2. Only bare C atoms and chains become graphite, so any other fragments can jam the face, and delay that by over 100 K. Each functional takes free Co(iPr-amd)2 at its own lowest spin, with 1 unpaired electron in rev-vdW-DF2, but 3 in r²SCAN+rVV10 and 3 in RPBE. On the face they all began from rev-vdW-DF2's spin, so one that favours another may bind it too weakly, by up to several tenths of an eV.", "rev-vdW-DF2": 323.0, "r²SCAN+rVV10": 323.0, "optB88-vdW": 323.0}, {"member": "CoSi₂(110)", "note": "None up to 923 K in RPBE. Perhaps lower in rev-vdW-DF2, r²SCAN+rVV10 and optB88-vdW. As the precursor lands, a ligand already lets go of much of its hold on the metal, so its binding includes that, and its first barriers aren't those of the whole molecule. Whether a search finds such a form is partly chance, and can make similar precursors' binding differ by over 2 eV. The precursor's carbon has no sink in the model's main runs, so any that stays shuts the face, and limits the growth by assumption. A lack of deposition by the precursor alone, or a window's upper end, is therefore no sign that it's stable. In the other limit, if its carbon can also become graphite with no barrier, which may be too easy, the precursor alone first goes on depositing at 375 °C in rev-vdW-DF2. Only bare C atoms and chains become graphite, so any other fragments can jam the face, and delay that by over 100 K. Each functional takes free Co(iPr-amd)2 at its own lowest spin, with 1 unpaired electron in rev-vdW-DF2, but 3 in r²SCAN+rVV10 and 3 in RPBE. On the face they all began from rev-vdW-DF2's spin, so one that favours another may bind it too weakly, by up to several tenths of an eV.", "rev-vdW-DF2": 323.0, "r²SCAN+rVV10": 323.0, "optB88-vdW": 323.0}, {"member": "CoSi₂(111)", "note": "None up to 923 K in RPBE. Perhaps lower in rev-vdW-DF2, r²SCAN+rVV10 and optB88-vdW. Any metal from the precursor by itself grows at this compound face's rates, though it would soon cover the face, so such growth may be false. As the precursor lands, a ligand already lets go of much of its hold on the metal, so its binding includes that, and its first barriers aren't those of the whole molecule. Whether a search finds such a form is partly chance, and can make similar precursors' binding differ by over 2 eV. The precursor's carbon has no sink in the model's main runs, so any that stays shuts the face, and limits the growth by assumption. A lack of deposition by the precursor alone, or a window's upper end, is therefore no sign that it's stable. In the other limit, if its carbon can also become graphite with no barrier, which may be too easy, the precursor alone first goes on depositing at 250 °C in rev-vdW-DF2. Only bare C atoms and chains become graphite, so any other fragments can jam the face, and delay that by over 100 K. Each functional takes free Co(iPr-amd)2 at its own lowest spin, with 1 unpaired electron in rev-vdW-DF2, but 3 in r²SCAN+rVV10 and 3 in RPBE. On the face they all began from rev-vdW-DF2's spin, so one that favours another may bind it too weakly, by up to several tenths of an eV. Near or below the simulated amounts of N*, DFT's layers rebuild the face or react, so their saturation is unsure, and a real face may go on reacting.", "rev-vdW-DF2": 323.0, "r²SCAN+rVV10": 323.0, "optB88-vdW": 323.0}], "agreement": {"margin": 25.0, "all methods": {"on_each_member's_sign": {"agree": 3, "disagree": 0}, "on_each_pair's_order": {"agree": 0, "disagree": 0, "too_close_to_tell": 3}}, "r²SCAN+rVV10 against rev-vdW-DF2": {"on_each_member's_sign": {"agree": 3, "disagree": 0}, "on_each_pair's_order": {"agree": 0, "disagree": 0, "too_close_to_tell": 3}, "mean_difference": 0.0, "mean_absolute_difference_as_percent_of_the_mean_size": 0.0, "mean_absolute_difference_in_changes_between_members_as_percent_of_their_mean_size": null}, "optB88-vdW against rev-vdW-DF2": {"on_each_member's_sign": {"agree": 3, "disagree": 0}, "on_each_pair's_order": {"agree": 0, "disagree": 0, "too_close_to_tell": 3}, "mean_difference": 0.0, "mean_absolute_difference_as_percent_of_the_mean_size": 0.0, "mean_absolute_difference_in_changes_between_members_as_percent_of_their_mean_size": null}}}, {"quantity": "the lowest temperature at which the precursor by itself goes on depositing if its carbon can also become graphite with no barrier, in K", "methods_and_checks": ["Our own mean-field simulations of thermal ALD on one face of the film, every 25 °C from 50 to 650 °C, with rate constants from plane-wave DFT: rev-vdW-DF2's structures and vibrations, and each functional's single points. Doses are 10 Pa of the precursor for 2 s and 100 Pa of each co-reactant for 10 s. optB88-vdW is close kin to rev-vdW-DF2, and RPBE has no dispersion, which can give a molecule a false barrier to landing. The model has only the film's own surface and buries free carbon only where a quantity says so, so it can miss the decomposition that ends a real window. It assumes that by-products never return, so that an uphill cycle can run, that a dose of Si or B limits itself, and that just one layer of a compound film can react in a cycle, and mixes freely. It also assumes that H and a co-reactant's own species don't crowd the precursor's, though in DFT's layers they do. Many windows rest on that, so a note gives rev-vdW-DF2's value with shared crowding where it differs. Each cycle has its own list of steps, whose choice can change a carbon-bearing precursor's growth hundreds of times, and decide whether there is any. A full layer can jam, since a step's products need their whole size in it, which can give a false lack of growth. Growth can be very sensitive to those sizes: making one residue 7% smaller cut one cycle's a hundredfold, and giving fragments that differ only in H their own sizes, in place of one, moved some onsets by over 200 K, in several functionals alike. Growth counts as the film's where it's near its composition, the precursor doesn't go on depositing with its residues, and no one foreign solid stays favoured, with over one atom a nm² of its foreign elements on the face, through all the doses (in unlimited growth, the precursor's) of the last cycle, or of most of the last ones where they swing. One usually is after some dose, so a real film may be impure. Growth doesn't count as self-limited where a longer dose of the precursor, or of a co-reactant with Al or Zn, was found to raise the deposit steeply, to several layers. All four functionals put every checked deposition from a halide, a carbonyl or RuO4 too far uphill, by about half of its enthalpy's mean size, so a lack of growth, or etching, may be false even where they agree. This model missed our pass mark against published processes (70% of each outcome right, and temperatures within 50 K, better than guessing their median and 75% in order). So did an earlier version, whose cases guided its changes. It ran at its own doses, on flat faces, and is fitted to no case, but wasn't built blind to any. Growth counted, self-limited or not, at any temperature that the paper tried, unless one foreign solid stayed favoured. The figures are rev-vdW-DF2's. Its new cases are too few for a pass. Of 6 processes that grew the metal, it grew it in 3, but all of those are just old cases with one more dose. In 6 that grew an oxide or a nitride, it grew no metal, but nothing else either. For 7 precursors, its temperatures of decomposition were a mean 219 K from the published ones (42% of the absolute temperature; +162 K with its sign), or 120 K (23%; +40 K) if their carbon can become graphite, against 85 K for guessing their median. Many of the published ones are only upper bounds, and one is disputed. On the old cases, which are no test of the changes, it grew the metal in 19 of the 24 that did (RPBE in 4, and rev-vdW-DF2 in 2 if every adsorbate crowds every other), and wrongly in 3 of the 11 that didn't. It was off by 78 K (16%; +58 K) in 18 lowest reported temperatures of growth, against 47 K for guessing, and by 267 K (50%; +255 K) in 8 of decomposition, or 126 K (24%; +37 K) with graphite, against 86 K. Temperatures outside 50 to 650 °C count as those ends, and without graphite 9 of the 15 precursors didn't decompose below 650 °C. Most of the processes that grew the metal burn the ligands of Ru, Rh or Ir, and none confirms the model's growth from a chloride, or of a silicide or an aluminide. The model also missed our pass mark on published processes for Co, Cu, Ni, Pt, W and four nitrides, with no silicide or aluminide among them. They were listed beforehand, but the model was then changed after runs on closely related cycles, and a few weren't calculated. In rev-vdW-DF2 it grew the metal in 13 of 15 that did (7 if every adsorbate crowds every other, and 4 in RPBE), though two of those were only a Cu precursor's own decomposition. The count stayed at 13 until more of nitrogen's steps were added, which made it 14, but that came after these results had been seen, so the gain is no test. It grew the metal in just 2 of 12 more that had been set aside as poorer tests. It grew a conducting nitride in 2 of 10 that did, and only from 450 °C. Of 28 that gave an oxide, another nitride or nothing, it wrongly grew the conductor in 11 (4 with that crowding), and nothing in 14. With O₂ or O₃ as the only co-reactant, all 12 processes of Co, Cu, Ni and W really gave oxides, but it gave the metal in 7. It was off by a mean 122 K (23% of the absolute temperature; +89 K with its sign) in 11 lowest reported temperatures of growth, most of all on the nitrides, against 79 K for guessing their median. In 11 temperatures of decomposition, many only bounds and none on Cu or Ni, it was off by 264 K (51%; +264 K), or 135 K (26%; +84 K) with graphite, against 66 K. Those figures count as 650 °C the 2 that didn't grow below that, and the 7 that didn't decompose (1 with graphite)."], "members": [{"member": "CoSi(100)", "note": "No temperature can be given in RPBE. Any metal from the precursor by itself grows at this compound face's rates, though it would soon cover the face, so such growth may be false. As the precursor lands, a ligand already lets go of much of its hold on the metal, so its binding includes that, and its first barriers aren't those of the whole molecule. Whether a search finds such a form is partly chance, and can make similar precursors' binding differ by over 2 eV. The precursor's carbon has no sink in the model's main runs, so any that stays shuts the face, and limits the growth by assumption. A lack of deposition by the precursor alone, or a window's upper end, is therefore no sign that it's stable. In the other limit, if its carbon can also become graphite with no barrier, which may be too easy, the precursor alone first goes on depositing at 100 °C in rev-vdW-DF2. Only bare C atoms and chains become graphite, so any other fragments can jam the face, and delay that by over 100 K. Each functional takes free Co(iPr-amd)2 at its own lowest spin, with 1 unpaired electron in rev-vdW-DF2, but 3 in r²SCAN+rVV10 and 3 in RPBE. On the face they all began from rev-vdW-DF2's spin, so one that favours another may bind it too weakly, by up to several tenths of an eV.", "rev-vdW-DF2": 373.0}, {"member": "CoSi₂(110)", "note": "No temperature can be given in RPBE. With shared crowding, none. As the precursor lands, a ligand already lets go of much of its hold on the metal, so its binding includes that, and its first barriers aren't those of the whole molecule. Whether a search finds such a form is partly chance, and can make similar precursors' binding differ by over 2 eV. The precursor's carbon has no sink in the model's main runs, so any that stays shuts the face, and limits the growth by assumption. A lack of deposition by the precursor alone, or a window's upper end, is therefore no sign that it's stable. In the other limit, if its carbon can also become graphite with no barrier, which may be too easy, the precursor alone first goes on depositing at 375 °C in rev-vdW-DF2. Only bare C atoms and chains become graphite, so any other fragments can jam the face, and delay that by over 100 K. Each functional takes free Co(iPr-amd)2 at its own lowest spin, with 1 unpaired electron in rev-vdW-DF2, but 3 in r²SCAN+rVV10 and 3 in RPBE. On the face they all began from rev-vdW-DF2's spin, so one that favours another may bind it too weakly, by up to several tenths of an eV.", "rev-vdW-DF2": 648.0, "r²SCAN+rVV10": 698.0}, {"member": "CoSi₂(111)", "note": "No temperature can be given in RPBE. Any metal from the precursor by itself grows at this compound face's rates, though it would soon cover the face, so such growth may be false. As the precursor lands, a ligand already lets go of much of its hold on the metal, so its binding includes that, and its first barriers aren't those of the whole molecule. Whether a search finds such a form is partly chance, and can make similar precursors' binding differ by over 2 eV. The precursor's carbon has no sink in the model's main runs, so any that stays shuts the face, and limits the growth by assumption. A lack of deposition by the precursor alone, or a window's upper end, is therefore no sign that it's stable. In the other limit, if its carbon can also become graphite with no barrier, which may be too easy, the precursor alone first goes on depositing at 250 °C in rev-vdW-DF2. Only bare C atoms and chains become graphite, so any other fragments can jam the face, and delay that by over 100 K. Each functional takes free Co(iPr-amd)2 at its own lowest spin, with 1 unpaired electron in rev-vdW-DF2, but 3 in r²SCAN+rVV10 and 3 in RPBE. On the face they all began from rev-vdW-DF2's spin, so one that favours another may bind it too weakly, by up to several tenths of an eV. Near or below the simulated amounts of N*, DFT's layers rebuild the face or react, so their saturation is unsure, and a real face may go on reacting.", "rev-vdW-DF2": 523.0, "optB88-vdW": 548.0}]}, {"quantity": "the width of the film's window of self-limited growth up to 400 °C, in K (25 for each temperature in it)", "methods_and_checks": ["Our own mean-field simulations of thermal ALD on one face of the film, every 25 °C from 50 to 650 °C, with rate constants from plane-wave DFT: rev-vdW-DF2's structures and vibrations, and each functional's single points. Doses are 10 Pa of the precursor for 2 s and 100 Pa of each co-reactant for 10 s. optB88-vdW is close kin to rev-vdW-DF2, and RPBE has no dispersion, which can give a molecule a false barrier to landing. The model has only the film's own surface and buries free carbon only where a quantity says so, so it can miss the decomposition that ends a real window. It assumes that by-products never return, so that an uphill cycle can run, that a dose of Si or B limits itself, and that just one layer of a compound film can react in a cycle, and mixes freely. It also assumes that H and a co-reactant's own species don't crowd the precursor's, though in DFT's layers they do. Many windows rest on that, so a note gives rev-vdW-DF2's value with shared crowding where it differs. Each cycle has its own list of steps, whose choice can change a carbon-bearing precursor's growth hundreds of times, and decide whether there is any. A full layer can jam, since a step's products need their whole size in it, which can give a false lack of growth. Growth can be very sensitive to those sizes: making one residue 7% smaller cut one cycle's a hundredfold, and giving fragments that differ only in H their own sizes, in place of one, moved some onsets by over 200 K, in several functionals alike. Growth counts as the film's where it's near its composition, the precursor doesn't go on depositing with its residues, and no one foreign solid stays favoured, with over one atom a nm² of its foreign elements on the face, through all the doses (in unlimited growth, the precursor's) of the last cycle, or of most of the last ones where they swing. One usually is after some dose, so a real film may be impure. Growth doesn't count as self-limited where a longer dose of the precursor, or of a co-reactant with Al or Zn, was found to raise the deposit steeply, to several layers. All four functionals put every checked deposition from a halide, a carbonyl or RuO4 too far uphill, by about half of its enthalpy's mean size, so a lack of growth, or etching, may be false even where they agree. This model missed our pass mark against published processes (70% of each outcome right, and temperatures within 50 K, better than guessing their median and 75% in order). So did an earlier version, whose cases guided its changes. It ran at its own doses, on flat faces, and is fitted to no case, but wasn't built blind to any. Growth counted, self-limited or not, at any temperature that the paper tried, unless one foreign solid stayed favoured. The figures are rev-vdW-DF2's. Its new cases are too few for a pass. Of 6 processes that grew the metal, it grew it in 3, but all of those are just old cases with one more dose. In 6 that grew an oxide or a nitride, it grew no metal, but nothing else either. For 7 precursors, its temperatures of decomposition were a mean 219 K from the published ones (42% of the absolute temperature; +162 K with its sign), or 120 K (23%; +40 K) if their carbon can become graphite, against 85 K for guessing their median. Many of the published ones are only upper bounds, and one is disputed. On the old cases, which are no test of the changes, it grew the metal in 19 of the 24 that did (RPBE in 4, and rev-vdW-DF2 in 2 if every adsorbate crowds every other), and wrongly in 3 of the 11 that didn't. It was off by 78 K (16%; +58 K) in 18 lowest reported temperatures of growth, against 47 K for guessing, and by 267 K (50%; +255 K) in 8 of decomposition, or 126 K (24%; +37 K) with graphite, against 86 K. Temperatures outside 50 to 650 °C count as those ends, and without graphite 9 of the 15 precursors didn't decompose below 650 °C. Most of the processes that grew the metal burn the ligands of Ru, Rh or Ir, and none confirms the model's growth from a chloride, or of a silicide or an aluminide. The model also missed our pass mark on published processes for Co, Cu, Ni, Pt, W and four nitrides, with no silicide or aluminide among them. They were listed beforehand, but the model was then changed after runs on closely related cycles, and a few weren't calculated. In rev-vdW-DF2 it grew the metal in 13 of 15 that did (7 if every adsorbate crowds every other, and 4 in RPBE), though two of those were only a Cu precursor's own decomposition. The count stayed at 13 until more of nitrogen's steps were added, which made it 14, but that came after these results had been seen, so the gain is no test. It grew the metal in just 2 of 12 more that had been set aside as poorer tests. It grew a conducting nitride in 2 of 10 that did, and only from 450 °C. Of 28 that gave an oxide, another nitride or nothing, it wrongly grew the conductor in 11 (4 with that crowding), and nothing in 14. With O₂ or O₃ as the only co-reactant, all 12 processes of Co, Cu, Ni and W really gave oxides, but it gave the metal in 7. It was off by a mean 122 K (23% of the absolute temperature; +89 K with its sign) in 11 lowest reported temperatures of growth, most of all on the nitrides, against 79 K for guessing their median. In 11 temperatures of decomposition, many only bounds and none on Cu or Ni, it was off by 264 K (51%; +264 K), or 135 K (26%; +84 K) with graphite, against 66 K. Those figures count as 650 °C the 2 that didn't grow below that, and the 7 that didn't decompose (1 with graphite)."], "members": [{"member": "CoSi(100)", "note": "Any metal from the precursor by itself grows at this compound face's rates, though it would soon cover the face, so such growth may be false. As the precursor lands, a ligand already lets go of much of its hold on the metal, so its binding includes that, and its first barriers aren't those of the whole molecule. Whether a search finds such a form is partly chance, and can make similar precursors' binding differ by over 2 eV. The precursor's carbon has no sink in the model's main runs, so any that stays shuts the face, and limits the growth by assumption. A lack of deposition by the precursor alone, or a window's upper end, is therefore no sign that it's stable. In the other limit, if its carbon can also become graphite with no barrier, which may be too easy, the precursor alone first goes on depositing at 100 °C in rev-vdW-DF2. Only bare C atoms and chains become graphite, so any other fragments can jam the face, and delay that by over 100 K. Each functional takes free Co(iPr-amd)2 at its own lowest spin, with 1 unpaired electron in rev-vdW-DF2, but 3 in r²SCAN+rVV10 and 3 in RPBE. On the face they all began from rev-vdW-DF2's spin, so one that favours another may bind it too weakly, by up to several tenths of an eV.", "rev-vdW-DF2": 0.0, "r²SCAN+rVV10": 0.0, "optB88-vdW": 0.0, "RPBE": 0.0}, {"member": "CoSi₂(110)", "note": "As the precursor lands, a ligand already lets go of much of its hold on the metal, so its binding includes that, and its first barriers aren't those of the whole molecule. Whether a search finds such a form is partly chance, and can make similar precursors' binding differ by over 2 eV. The precursor's carbon has no sink in the model's main runs, so any that stays shuts the face, and limits the growth by assumption. A lack of deposition by the precursor alone, or a window's upper end, is therefore no sign that it's stable. In the other limit, if its carbon can also become graphite with no barrier, which may be too easy, the precursor alone first goes on depositing at 375 °C in rev-vdW-DF2. Only bare C atoms and chains become graphite, so any other fragments can jam the face, and delay that by over 100 K. Each functional takes free Co(iPr-amd)2 at its own lowest spin, with 1 unpaired electron in rev-vdW-DF2, but 3 in r²SCAN+rVV10 and 3 in RPBE. On the face they all began from rev-vdW-DF2's spin, so one that favours another may bind it too weakly, by up to several tenths of an eV.", "rev-vdW-DF2": 0.0, "r²SCAN+rVV10": 0.0, "optB88-vdW": 0.0, "RPBE": 0.0}, {"member": "CoSi₂(111)", "note": "Any metal from the precursor by itself grows at this compound face's rates, though it would soon cover the face, so such growth may be false. As the precursor lands, a ligand already lets go of much of its hold on the metal, so its binding includes that, and its first barriers aren't those of the whole molecule. Whether a search finds such a form is partly chance, and can make similar precursors' binding differ by over 2 eV. The precursor's carbon has no sink in the model's main runs, so any that stays shuts the face, and limits the growth by assumption. A lack of deposition by the precursor alone, or a window's upper end, is therefore no sign that it's stable. In the other limit, if its carbon can also become graphite with no barrier, which may be too easy, the precursor alone first goes on depositing at 250 °C in rev-vdW-DF2. Only bare C atoms and chains become graphite, so any other fragments can jam the face, and delay that by over 100 K. Each functional takes free Co(iPr-amd)2 at its own lowest spin, with 1 unpaired electron in rev-vdW-DF2, but 3 in r²SCAN+rVV10 and 3 in RPBE. On the face they all began from rev-vdW-DF2's spin, so one that favours another may bind it too weakly, by up to several tenths of an eV. Growth counts as self-limited at 325 to 375 °C in rev-vdW-DF2; 325 to 500 °C in optB88-vdW, though it's unlimited at a lower temperature. Only thresholds tell the two apart, so it may still rise in step with the dose. Near or below the simulated amounts of N*, DFT's layers rebuild the face or react, so their saturation is unsure, and a real face may go on reacting.", "rev-vdW-DF2": 0.0, "r²SCAN+rVV10": 0.0, "optB88-vdW": 0.0, "RPBE": 0.0}], "agreement": {"margin": 25.0, "all methods but RPBE": {"on_each_member's_sign": {"agree": 0, "disagree": 0, "too_close_to_tell": 3}, "on_each_pair's_order": {"agree": 0, "disagree": 0, "too_close_to_tell": 3}}, "all methods": {"on_each_member's_sign": {"agree": 0, "disagree": 0, "too_close_to_tell": 3}, "on_each_pair's_order": {"agree": 0, "disagree": 0, "too_close_to_tell": 3}}, "r²SCAN+rVV10 against rev-vdW-DF2": {"on_each_member's_sign": {"agree": 0, "disagree": 0, "too_close_to_tell": 3}, "on_each_pair's_order": {"agree": 0, "disagree": 0, "too_close_to_tell": 3}, "mean_difference": 0.0, "mean_absolute_difference_as_percent_of_the_mean_size": null, "mean_absolute_difference_in_changes_between_members_as_percent_of_their_mean_size": null}, "optB88-vdW against rev-vdW-DF2": {"on_each_member's_sign": {"agree": 0, "disagree": 0, "too_close_to_tell": 3}, "on_each_pair's_order": {"agree": 0, "disagree": 0, "too_close_to_tell": 3}, "mean_difference": 0.0, "mean_absolute_difference_as_percent_of_the_mean_size": null, "mean_absolute_difference_in_changes_between_members_as_percent_of_their_mean_size": null}, "RPBE against rev-vdW-DF2": {"on_each_member's_sign": {"agree": 0, "disagree": 0, "too_close_to_tell": 3}, "on_each_pair's_order": {"agree": 0, "disagree": 0, "too_close_to_tell": 3}, "mean_difference": 0.0, "mean_absolute_difference_as_percent_of_the_mean_size": null, "mean_absolute_difference_in_changes_between_members_as_percent_of_their_mean_size": null}}}]}